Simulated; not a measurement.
{"formula": "Zr2VMn3", "space_group": "P6_3/mmc", "property": "magnetocrystalline anisotropy and orbital moments", "method": {"name": "r²SCAN with spin–orbit coupling, in the projected form, by second variation, summed by tetrahedra, without the spins' canting", "program": "dft", "known_error": "On 20 ferromagnetic metals in our tests, given their measured structures and orders, it had the measured easy direction for 16 and the anisotropy constant within a factor of two for 10, but another order can reverse its sign. r²SCAN has no unique form for spins that can tilt. On 60 random magnets with small cells, in the DFT code but with smearing, older PAW data and coarser k-meshes, the spin–orbit part in its multicollinear form, which we trust less, differed from the projected form's by a median of 21%, and had the other sign for 6."}, "notes": ["In the calculated order, spins are opposed in all of the Mn–V pairs at 2.55 Å and in none of the Mn–Mn pairs at 2.63 Å. The real crystal's pattern can be another.", "The anisotropy is for 0 K, and includes the dipolar energy. We haven't tested the orbital moments against measurements.", "The remaining notes are on the crystal's structure and ground state.", "r²SCAN can give a metal moments that are too large, or that the real one lacks, and can choose the wrong order."], "caution": "Some of these results are doubtful; see the notes after them.", "values": {"anisotropy_constant_MJ_per_m3": -0.48, "anisotropy_energy_meV_per_magnetic_atom": -0.075, "easy_plane_at_right_angles_to": "c", "direction_is_clear_of_the_k_point_error": true, "field_that_turns_it_out_of_the_plane_T": 2.6, "spin_magnetisation_T": 0.47, "orbital_moments_μB": {"spins along c": {"Zr": -0.02, "V": -0.039, "Mn": 0.004}, "spins along a": {"Zr": -0.022, "V": -0.026, "Mn": 0.005}}}, "structure": {"cell": {"a": 5.338, "c": 8.052}, "sites": [["Zr", "4f", "1/3", "2/3", 0.0617], ["V", "2a", 0, 0, 0], ["Mn", "6h", 0.8306, 0.6612, 0.25]], "relaxed_in": "r²SCAN", "starting_structure": "a guess, made by putting other elements into another crystal's structure, and relaxing or resizing it with learned potentials"}, "ground_state": {"method": "r²SCAN", "program": "dft", "energy_above_hull_meV_per_atom": 5, "magnetic_order": "ferrimagnetic", "kind_of_order_is_decided_in_this_method": false}, "notes_on_the_results": {"notes": ["Spin–orbit coupling is added to the collinear state by second variation. In r²SCAN the spin moments within atomic spheres are Zr −0.74, V −2.01, Mn 3.00 μB. The magnetic atoms are taken to be those of V and Mn.", "The spins lie in the plane at right angles to c. Along c they cost 0.075 meV per magnetic atom more, so K = −0.48 MJ/m³.", "In meV per magnetic atom, the energy along a less that along c is made of +0.025 from spin–orbit coupling in second variation with smearing, +0.000 from removing the smearing and −0.101 from the dipolar fields between the atoms (without a sample's shape). Half the change in each element's spin–orbit energy is Zr +0.077, V +0.029, Mn −0.081. That splits what two elements cause together equally between them, and would add up to the first part if second order were exact.", "Orbital moments are means over a site's atoms, projected on orthogonalised (Löwdin) atomic orbitals, in second variation, and positive where parallel to the atom's spin.", "As a magnet it has no easy axis, and so no magnetic hardness.", "The elements' parts nearly cancel, so second variation may be far off a self-consistent result.", "The dipolar part is summed over the spin density of the run without spin–orbit coupling. It leaves out each atom's field on itself, taking an atom to be all the points that lie nearest to it. With touching spheres as the atoms, it would be −0.106 meV per magnetic atom, in place of −0.101.", "In its projected form, r²SCAN sees the spin density only along the direction that is being tested, so a tilt of the spins away from that direction has no exchange field. Symmetry lets the spins cant when they lie along some of these directions. The projected form leaves out the energy of that canting, which can exceed the whole anisotropy, and reverse its sign.", "The finest k-mesh has 1,960 points. The directions' energies are summed on it by tetrahedra, which have no smearing but converge more slowly with the k-mesh. The density, the spin and orbital moments and the elements' shares have a Gaussian smearing of 0.1 eV. The PAW data and the cutoff, of 528 eV, are the defaults of the DFT code.", "The remaining notes are on the crystal's structure and ground state.", "The magnetic order is undecided, since the lowest states are too close to rank with confidence."]}, "run_times": {"this_property": ["r²SCAN single point (12 atoms, 245 k-points, spin-polarised): 33 s on 4 vCPUs (Intel Xeon).", "NumPy and SciPy, dipolar sum over the spin density: 11 s on 4 vCPUs (Intel Xeon).", "r²SCAN single point with force-theorem magnetic anisotropy, continued from the converged state (12 atoms, 245 k-points, 1,960-point k-mesh for the non-self-consistent bands, spin-polarised): 6.3 min on 4 vCPUs (Intel Xeon).", "Together these used 28 vCPU-minutes."]}}